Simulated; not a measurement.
{"material": "Pnma GdAlO₃(100) on P4/nmm Ba₂OTe(001)", "family": "junctions of semiconductors and insulators", "design": {"substrate": "Ba2OTe", "film": "GdAlO3", "fit": 1}, "method": "One abrupt interface between two stoichiometric slabs in vacuum, at 0 K, with the film strained to the substrate. Indices are on the axes of each space group's standard setting. Each crystal was relaxed beforehand in r²SCAN+rVV10 in VASP. The learned potential PET-MAD ranked its faces and endings, and with D3 chose the arrangement, and but for magnetic metals and some other magnets set the film's thinning and inner displacements and each slab's far face, which DFT holds as they are. r²SCAN+rVV10 in our DFT code (PAW, 480 eV, dipole correction) relaxed up to 6 Å on each side of the interface, and the same atoms of each slab alone, for up to three pairs of endings. The values are those of the pair with the highest work of separation less the cost of its two cuts, which is the potential's less what the bare slabs gain in DFT. Band edges are those of the unstrained bulk crystals in HSE06, plus any spin–orbit shift from r²SCAN in VASP, lined up by the atoms' potentials in each slab's middle, and followed to the interface along any field there.", "check_against_measurements": {"summary": "The valence offsets were compared with published measurements on 103 pairs, whatever face was measured, and the conduction offsets on 40, many of them derived from measured gaps. They were 0.91 and 0.93 eV off (root mean square). Half of the valence offsets were within 0.38 eV, but 19 missed by over 1 eV, and the worst by 3.9 eV. Sorted afterwards, those with a face that is said to be made neutral by a partly filled plane, or with a warning of a field, did no better than predicting no change, and those with a gap of over 6 eV were about 1.2 eV off. The work and the dipole are unchecked. About a fifth of the library was added after this comparison: most of its magnets, ordered alloys and semimetals, every crystal of over 24 atoms, and those with Pr, Nd or a noble gas.", "properties": {"valence offset": {"bar": "missed, with a mean error in a change of 0.92 eV, against a bar of 0.35 and 1.76 for predicting no change", "least_change_taken_as_resolved": "0.95 eV"}, "conduction offset": {"bar": "missed, with a mean error in a change of 0.70 eV, against a bar of 0.35 and 1.42 for predicting no change", "least_change_taken_as_resolved": "0.95 eV"}}}, "known_limit": "Where our DFT code holds a lanthanide's 4f shell in the core, it uses pslibrary's PAW files with an added f projector. That projector was set by agreement with VASP, so a repeat in VASP isn't wholly independent.", "warnings": ["The 4f electrons of Gd are held in the core, as for a trivalent atom, by pslibrary's PAW files with an added f projector that was set by agreement with VASP.", "Nothing tests how far the two crystals would react in time, or whether this interface could be grown. Other faces, endings or oxygen contents can give very different values."], "substrate": {"formula": "Ba2OTe", "space_group": "P4/nmm", "lattice_lengths_A": [5.042, 5.042, 9.982], "face": "(001)", "cells_in_the_ending": 1, "outer_planes_before_relaxing": "Ba, Te at 0.4 Å, O at 2.4 Å", "on_the_relaxed_bare_face": "each element's outermost atom lies at a depth of 0.0 Å for Ba, 0.3 Å for Te and 2.4 Å for O", "hse06_gap_eV": 2.42, "r2scan_rvv10_gap_without_spin_orbit_coupling_eV": 2.1, "spin_orbit_coupling_included": true, "bare_ionisation_energy_eV": 4.45, "bare_electron_affinity_eV": 2.03}, "film": {"formula": "GdAlO3", "space_group": "Pnma", "lattice_lengths_A": [5.278, 7.403, 5.214], "face": "(100)", "cells_in_the_ending": 1, "outer_planes_before_relaxing": "O₂, GdAl₂O₂ at 1.1 Å, Gd at 1.3 Å, O₂ at 2.3 Å", "on_the_relaxed_bare_face": "each element's outermost atom lies at a depth of 0.0 Å for O, 0.6 Å for Gd and 1.0 Å for Al", "note": "The lattice lengths are the unstrained crystal's, and the bare levels the strained film's.", "hse06_gap_eV": 6.84, "r2scan_rvv10_gap_without_spin_orbit_coupling_eV": 5.81, "spin_orbit_coupling_included": true, "bare_ionisation_energy_eV": 7.59, "bare_electron_affinity_eV": 0.75}, "fit": "2 cells of GdAlO₃(100) on 3 of Ba₂OTe(001), with [001] along [100], in 76.3 Å² and 188 atoms; the film is strained by +2.2% and −3.3% in the plane and +0.8% along its normal", "values": {"valence_offset_eV": -2.57, "conduction_offset_eV": 1.85, "work_of_separation_J_per_m2": 0.88, "shortest_distance_across_A": 2.67, "interface_dipole_eV": 0.57, "alignment": "straddling (type I), with the lower conduction edge in Ba₂OTe and the higher valence edge in Ba₂OTe"}, "standard_errors": {}, "definitions": {"valence_offset_eV": "The film's valence edge less the substrate's.", "conduction_offset_eV": "The film's conduction edge less the substrate's.", "work_of_separation_J_per_m2": "The energy to part the interface into two relaxed slabs, with the film still strained.", "shortest_distance_across_A": "The shortest distance between an atom of the substrate and one of the film.", "interface_dipole_eV": "How far joining raises the film's levels against the substrate's, from where a common vacuum level puts them."}, "search": ["the learned potential PET-MAD, with D3's dispersion, relaxed 32 placings, and has a work of separation of 0.86 J/m² for this one", "Ba₂OTe ends, before relaxing and in one cell of its face, in Ba, Te at 0.4 Å, O at 2.4 Å", "GdAlO₃ ends, before relaxing and in one cell of its face, in O₂, GdAl₂O₂ at 1.1 Å, Gd at 1.3 Å, O₂ at 2.3 Å", "the potential has no spin, and was given Y in place of Gd"], "other_endings": [], "bonding": "shortest distance across 2.67 Å (O–Ba, the film's atom first); contacts within 1.17 times their covalent radii and 0.7 Å of both atoms' shortest: O–Ba 6.6 per nm² at 2.67–3.23 Å, Gd–Te 2.6 per nm² at 3.29 Å", "structure": {"cell_A": [[5.042, 0.0, 0.0], [0.0, 15.125, 0.0], [0.0, 0.0, 50.4]], "symbols": "Ba Te O Ba Ba O Te Ba Ba Te O Ba Ba O Te Ba Ba Te O Ba Ba O Te Ba Ba Te O Ba Ba O Te Ba Ba Te O Ba Ba O Te Ba Ba Te O Ba Ba O Te Ba O O Gd O Al Al O Gd O O O O Gd O Al Al O Gd O O O O Gd O Al Al O Gd O O O O Gd O Al Al O Gd O O O O Gd O Al Al O Gd O O O O Gd O Al Al O Gd O O O O Gd O Al Al O Gd O O O O Gd O Al Al O Gd O O O O Gd O Al Al O Gd O O O O Gd O Al Al O Gd O O O O Gd O Al Al O Gd O O O O Gd O Al Al O Gd O O O O Gd O Al Al O Gd O O O O Gd O Al Al O Gd O O", "substrate_atoms": 48, "positions_from_the_learned_potential_A": [[0.0, 2.52, 6.83], [2.52, 0.0, 7.15], [0.0, 2.53, 9.21], [5.04, 15.13, 10.12], [2.51, 2.52, 10.11], [2.52, 0.0, 10.99], [0.0, 2.52, 13.08], [2.52, 0.0, 13.43], [0.0, 2.52, 16.75], [2.52, 0.0, 17.1], [0.0, 2.52, 19.19], [5.04, 15.11, 20.02], [2.52, 2.51, 20.11], [2.54, 0.0, 20.82], [0.04, 2.29, 23.28], [2.46, 14.91, 23.25], [0.0, 7.57, 6.83], [2.52, 5.04, 7.15], [0.0, 7.57, 9.21], [5.04, 5.04, 10.12], [2.51, 7.56, 10.11], [2.52, 5.04, 10.99], [0.0, 7.56, 13.08], [2.52, 5.04, 13.43], [0.0, 7.56, 16.75], [2.52, 5.04, 17.1], [0.0, 7.56, 19.19], [5.04, 5.04, 20.14], [2.52, 7.55, 20.11], [2.52, 5.03, 21.07], [0.04, 7.76, 23.27], [2.53, 5.02, 23.64], [0.0, 12.61, 6.83], [2.52, 10.09, 7.15], [0.0, 12.61, 9.21], [5.04, 10.08, 10.12], [2.51, 12.6, 10.11], [2.52, 10.08, 10.99], [0.0, 12.6, 13.08], [2.52, 10.08, 13.43], [0.0, 12.6, 16.75], [2.52, 10.08, 17.1], [0.0, 12.6, 19.19], [5.04, 10.1, 20.02], [2.52, 12.6, 19.98], [2.54, 10.06, 20.82], [5.01, 12.59, 22.88], [2.46, 10.26, 23.25], [0.14, 7.02, 43.57], [0.14, 10.58, 43.57], [4.39, 5.02, 42.95], [2.14, 8.8, 42.79], [1.63, 10.6, 42.54], [1.63, 7.01, 42.54], [1.53, 5.02, 42.62], [4.34, 8.81, 42.49], [3.22, 6.6, 41.62], [3.22, 3.44, 41.62], [0.73, 7.23, 41.0], [0.73, 10.38, 41.0], [1.86, 5.02, 40.3], [3.84, 8.8, 40.12], [4.24, 10.68, 40.01], [4.24, 6.93, 40.01], [4.65, 5.02, 39.92], [1.65, 8.8, 39.68], [2.77, 6.58, 38.89], [2.77, 3.46, 38.89], [0.23, 7.25, 38.43], [0.23, 10.36, 38.43], [4.16, 5.02, 37.59], [2.13, 8.8, 37.44], [1.73, 10.69, 37.35], [1.73, 6.91, 37.35], [1.32, 5.02, 37.26], [4.33, 8.8, 37.1], [3.17, 6.55, 36.2], [3.16, 3.49, 36.2], [0.65, 7.27, 35.83], [0.64, 10.33, 35.84], [1.81, 5.02, 34.94], [3.84, 8.8, 34.78], [4.25, 10.69, 34.69], [4.25, 6.91, 34.69], [4.65, 5.02, 34.6], [1.64, 8.8, 34.44], [2.81, 6.55, 33.54], [2.81, 3.49, 33.54], [0.29, 7.27, 33.18], [0.29, 10.33, 33.18], [4.16, 5.02, 32.28], [2.13, 8.8, 32.12], [1.73, 10.69, 32.03], [1.73, 6.91, 32.03], [1.32, 5.02, 31.94], [4.33, 8.8, 31.78], [3.22, 6.58, 30.94], [3.22, 3.47, 30.94], [0.68, 7.23, 30.47], [0.69, 10.37, 30.45], [1.78, 5.02, 29.73], [3.84, 8.79, 29.48], [4.25, 10.7, 29.33], [4.23, 6.92, 29.38], [4.64, 5.02, 29.27], [1.62, 8.8, 29.08], [2.69, 6.57, 28.38], [2.69, 3.47, 28.39], [0.18, 7.22, 27.72], [0.2, 10.33, 27.67], [4.14, 5.02, 27.01], [2.0, 8.74, 26.77], [1.82, 10.76, 26.87], [1.77, 6.81, 26.84], [1.23, 5.02, 26.55], [4.18, 8.69, 26.26], [3.21, 6.64, 25.78], [3.21, 3.4, 25.78], [0.14, 14.59, 43.57], [0.14, 3.02, 43.57], [4.39, 12.59, 42.95], [2.14, 1.24, 42.79], [1.63, 3.04, 42.54], [1.63, 14.57, 42.54], [1.53, 12.58, 42.62], [4.34, 1.24, 42.49], [3.22, 14.16, 41.62], [3.22, 11.0, 41.62], [0.73, 14.79, 41.0], [0.73, 2.81, 41.0], [1.86, 12.58, 40.3], [3.84, 1.24, 40.12], [4.24, 3.11, 40.01], [4.24, 14.49, 40.01], [4.65, 12.58, 39.92], [1.65, 1.24, 39.68], [2.77, 14.14, 38.89], [2.77, 11.02, 38.89], [0.23, 14.81, 38.43], [0.23, 2.8, 38.43], [4.16, 12.58, 37.59], [2.13, 1.24, 37.44], [1.73, 3.13, 37.35], [1.73, 14.47, 37.35], [1.32, 12.58, 37.26], [4.33, 1.24, 37.1], [3.17, 14.12, 36.2], [3.16, 11.06, 36.2], [0.65, 14.84, 35.83], [0.64, 2.77, 35.84], [1.81, 12.58, 34.94], [3.84, 1.24, 34.78], [4.25, 3.13, 34.69], [4.25, 14.47, 34.69], [4.65, 12.58, 34.6], [1.64, 1.24, 34.44], [2.81, 14.11, 33.54], [2.81, 11.05, 33.54], [0.29, 14.84, 33.18], [0.29, 2.77, 33.18], [4.16, 12.58, 32.28], [2.13, 1.24, 32.12], [1.73, 3.13, 32.03], [1.73, 14.47, 32.03], [1.32, 12.58, 31.94], [4.33, 1.24, 31.78], [3.23, 14.13, 30.93], [3.23, 11.04, 30.93], [0.69, 14.79, 30.45], [0.68, 2.81, 30.47], [1.81, 12.58, 29.69], [3.84, 1.25, 29.48], [4.23, 3.13, 29.38], [4.25, 14.47, 29.34], [4.66, 12.58, 29.15], [1.61, 1.25, 29.08], [2.71, 14.19, 28.38], [2.71, 10.97, 28.38], [0.2, 14.84, 27.67], [0.18, 2.83, 27.72], [4.19, 12.59, 26.74], [2.0, 1.3, 26.77], [1.77, 3.24, 26.84], [1.81, 14.41, 26.86], [1.36, 12.58, 26.63], [4.18, 1.36, 26.25], [3.24, 14.4, 25.75], [3.24, 10.78, 25.75]], "relaxed_positions_A": [[0.0, 2.52, 6.83], [2.52, 0.0, 7.15], [0.0, 2.53, 9.21], [5.04, 15.13, 10.12], [2.51, 2.52, 10.11], [2.52, 0.0, 10.99], [0.0, 2.52, 13.08], [2.52, 0.0, 13.43], [0.0, 2.52, 16.75], [2.52, 0.0, 17.1], [0.0, 2.52, 19.19], [5.06, 15.11, 20.02], [2.53, 2.53, 20.11], [2.56, 0.0, 20.84], [0.07, 2.32, 23.25], [2.47, 14.94, 23.27], [0.0, 7.57, 6.83], [2.52, 5.04, 7.15], [0.0, 7.57, 9.21], [5.04, 5.04, 10.12], [2.51, 7.56, 10.11], [2.52, 5.04, 10.99], [0.0, 7.56, 13.08], [2.52, 5.04, 13.43], [0.0, 7.56, 16.75], [2.52, 5.04, 17.1], [0.0, 7.56, 19.19], [5.05, 5.04, 20.15], [2.53, 7.54, 20.11], [2.54, 5.03, 21.08], [0.07, 7.74, 23.25], [2.55, 5.03, 23.64], [0.0, 12.61, 6.83], [2.52, 10.09, 7.15], [0.0, 12.61, 9.21], [5.04, 10.08, 10.12], [2.51, 12.6, 10.11], [2.52, 10.08, 10.99], [0.0, 12.6, 13.08], [2.52, 10.08, 13.43], [0.0, 12.6, 16.75], [2.52, 10.08, 17.1], [0.0, 12.6, 19.19], [5.06, 10.09, 20.02], [2.53, 12.6, 19.99], [2.56, 10.06, 20.84], [5.04, 12.59, 22.92], [2.47, 10.24, 23.27], [0.12, 7.02, 43.61], [0.12, 10.58, 43.61], [4.37, 5.02, 42.99], [2.12, 8.8, 42.83], [1.62, 10.6, 42.59], [1.62, 7.01, 42.59], [1.52, 5.02, 42.67], [4.32, 8.81, 42.54], [3.21, 6.6, 41.66], [3.21, 3.44, 41.66], [0.72, 7.23, 41.04], [0.72, 10.38, 41.04], [1.85, 5.02, 40.34], [3.83, 8.8, 40.17], [4.23, 10.68, 40.05], [4.23, 6.93, 40.05], [4.64, 5.02, 39.96], [1.64, 8.8, 39.73], [2.76, 6.58, 38.94], [2.76, 3.46, 38.94], [0.22, 7.25, 38.47], [0.22, 10.36, 38.47], [4.15, 5.02, 37.64], [2.12, 8.8, 37.48], [1.71, 10.69, 37.39], [1.71, 6.91, 37.39], [1.3, 5.02, 37.3], [4.32, 8.8, 37.15], [3.15, 6.55, 36.25], [3.15, 3.49, 36.24], [0.63, 7.27, 35.88], [0.63, 10.33, 35.88], [1.8, 5.02, 34.98], [3.83, 8.8, 34.82], [4.23, 10.69, 34.73], [4.23, 6.91, 34.73], [4.64, 5.02, 34.64], [1.63, 8.8, 34.49], [2.79, 6.55, 33.59], [2.79, 3.49, 33.59], [0.27, 7.27, 33.22], [0.27, 10.33, 33.22], [4.15, 5.02, 32.32], [2.12, 8.8, 32.16], [1.71, 10.69, 32.07], [1.71, 6.91, 32.07], [1.3, 5.02, 31.99], [4.32, 8.8, 31.83], [3.18, 6.61, 30.98], [3.18, 3.44, 30.98], [0.66, 7.21, 30.52], [0.66, 10.39, 30.5], [1.76, 5.02, 29.74], [3.87, 8.79, 29.49], [4.24, 10.7, 29.37], [4.21, 6.92, 29.42], [4.58, 5.02, 29.34], [1.6, 8.8, 29.1], [2.7, 6.62, 28.4], [2.7, 3.43, 28.4], [0.18, 7.2, 27.77], [0.21, 10.36, 27.72], [4.13, 5.02, 27.03], [1.93, 8.76, 26.74], [1.81, 10.75, 26.88], [1.77, 6.82, 26.85], [1.27, 5.02, 26.61], [4.18, 8.69, 26.25], [3.19, 6.67, 25.79], [3.19, 3.38, 25.79], [0.12, 14.59, 43.61], [0.12, 3.02, 43.61], [4.37, 12.59, 42.99], [2.12, 1.24, 42.83], [1.62, 3.04, 42.59], [1.62, 14.57, 42.59], [1.52, 12.58, 42.67], [4.32, 1.24, 42.54], [3.21, 14.16, 41.66], [3.21, 11.01, 41.66], [0.72, 14.79, 41.04], [0.72, 2.81, 41.04], [1.85, 12.59, 40.34], [3.83, 1.24, 40.17], [4.23, 3.12, 40.05], [4.23, 14.49, 40.05], [4.64, 12.58, 39.96], [1.64, 1.24, 39.73], [2.76, 14.15, 38.94], [2.76, 11.02, 38.94], [0.22, 14.81, 38.47], [0.22, 2.8, 38.47], [4.15, 12.59, 37.64], [2.12, 1.24, 37.48], [1.71, 3.13, 37.39], [1.71, 14.48, 37.39], [1.3, 12.59, 37.3], [4.32, 1.24, 37.15], [3.15, 14.12, 36.25], [3.15, 11.06, 36.24], [0.63, 14.84, 35.88], [0.63, 2.77, 35.88], [1.8, 12.59, 34.98], [3.83, 1.24, 34.82], [4.23, 3.13, 34.73], [4.23, 14.48, 34.73], [4.64, 12.59, 34.64], [1.63, 1.24, 34.49], [2.79, 14.12, 33.59], [2.79, 11.06, 33.59], [0.27, 14.84, 33.22], [0.27, 2.77, 33.22], [4.15, 12.59, 32.32], [2.12, 1.24, 32.16], [1.71, 3.13, 32.07], [1.71, 14.48, 32.07], [1.3, 12.59, 31.99], [4.32, 1.24, 31.83], [3.2, 14.16, 30.96], [3.2, 11.01, 30.96], [0.67, 14.78, 30.5], [0.66, 2.83, 30.52], [1.79, 12.59, 29.7], [3.87, 1.25, 29.49], [4.21, 3.12, 29.42], [4.24, 14.47, 29.37], [4.6, 12.59, 29.22], [1.6, 1.25, 29.1], [2.72, 14.23, 28.4], [2.72, 10.95, 28.4], [0.21, 14.81, 27.72], [0.18, 2.85, 27.77], [4.18, 12.59, 26.81], [1.93, 1.29, 26.74], [1.77, 3.22, 26.85], [1.81, 14.42, 26.88], [1.38, 12.59, 26.69], [4.18, 1.36, 26.26], [3.23, 14.4, 25.77], [3.23, 10.77, 25.77]], "largest_force_eV_per_A": 0.051}, "notes_on_the_results": {"warnings": ["In the slab of GdAlO₃, the elements' potentials have shifted from the bulk's by amounts that differ by 0.36 eV, and their mean places its edges."]}, "run_times": ["structure search with the learned potential PET-MAD and D3 (188 atoms): 413 s on 16 vCPUs (AMD EPYC).", "r²SCAN+rVV10 potentials and edges of a bulk crystal in our DFT code (8 atoms): 6 s on 16 vCPUs (AMD EPYC).", "HSE06 band edges of a bulk crystal in our DFT code (8 atoms): 8 s on 16 vCPUs (AMD EPYC).", "r²SCAN+rVV10 potentials and edges of a bulk crystal in our DFT code (20 atoms): 5 s on 16 vCPUs (AMD EPYC).", "HSE06 band edges of a bulk crystal in our DFT code (20 atoms): 28 s on 16 vCPUs (AMD EPYC).", "r²SCAN+rVV10 relaxation of a slab in our DFT code, 2 runs (140 to 188 atoms): 1,820 to 4,980 s each on 16 vCPUs (Intel Xeon).", "r²SCAN+rVV10 single point of a slab in our DFT code, 2 runs (140 to 188 atoms): 290 to 928 s each on 16 vCPUs (Intel Xeon).", "r²SCAN+rVV10 relaxation of a slab in our DFT code (48 atoms): 28 s on 16 vCPUs (AMD EPYC).", "r²SCAN+rVV10 single point of a slab in our DFT code (48 atoms): 27 s on 16 vCPUs (AMD EPYC)."]}